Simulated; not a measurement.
{"formula": "La2GeO4Se", "space_group": "Pbcm", "property": "effective masses", "method": {"name": "r²SCAN without spin–orbit coupling or phonons, as the bare bands' conductivity masses, averaged over each edge's carriers at 300 K", "program": "The DFT code and BoltzTraP2 26.3.1"}, "notes": ["A carrier's mass is the harmonic mean over directions.", "The distance to the next band is the least at one k-point, among the states within 0.1 eV of the edge.", "A density-of-states mass gives the effective density of states at 300 K, and can lie under the conductivity mass where a band isn't parabolic.", "Values are capped at 50 mₑ. A heavier mass is only rough, and the interpolation's noise can make it far too light.", "The remaining notes are on the crystal's structure and ground state.", "The gap in r²SCAN is typically 20 to 30% too narrow, by our tests."], "caution": "Some of these results are doubtful; see the notes after them.", "values": {"electron_mass_mₑ": 6.1, "electron_masses_by_direction_mₑ": {"along a": 5.3, "along c": 5.5, "along b": 8.2}, "electron_density_of_states_mass_mₑ": 3.7, "effective_density_of_conduction_states_at_300_K_per_cm3": 1.8e+20, "conduction_bottom_at": "Γ", "distance_to_the_next_conduction_band_eV": 0.0, "hole_mass_mₑ": 1.0, "hole_masses_by_direction_mₑ": {"along b": 0.37, "along a": 7.2, "along c": "over 50"}, "hole_density_of_states_mass_mₑ": 4.6, "effective_density_of_valence_states_at_300_K_per_cm3": 2.4e+20, "valence_top_at": "Γ", "distance_to_the_next_valence_band_eV": 0.0}, "structure": {"cell": {"a": 6.397, "b": 7.41, "c": 11.411}, "sites": [["La", "4c", 0.1053, 0.25, 0], ["La", "4d", 0.3688, 0.5315, 0.25], ["Ge", "4c", 0.61, 0.25, 0], ["O", "8e", 0.2245, 0.5691, 0.0361], ["O", "8e", 0.4403, 0.2402, 0.6217], ["Se", "4d", 0.0828, 0.8836, 0.25]], "relaxed_in": "r²SCAN", "starting_structure": "a guess, made by putting other elements into another crystal's structure, and relaxing or resizing it with learned potentials"}, "ground_state": {"method": "r²SCAN", "program": "dft", "energy_above_hull_meV_per_atom": 0, "magnetic_order": "none"}, "notes_on_the_results": {"notes": ["Holes, whose edge lies at Γ: 0.37 mₑ along b, 7.21 along a and 140 along c, with a harmonic mean of 1.05. Their density-of-states mass, with all bands and valleys, is 4.56 mₑ. At the edge's own wavevector, the next band lies 0.02 eV lower. Among the states within 0.1 eV of the edge, that vertical distance falls to zero."], "on_the_method": {"known_error": "We have no test on bands as narrow as its electrons', whose masses depend strongly on the functional, and whose real carriers often hop as small polarons, while in our tests the holes' masses of nine semiconductors were 13% off HSE06's."}}, "run_times": {"this_property": ["r²SCAN single point with band energies, 5 runs (32 atoms, 18 k-points): from 18 s (bands at 28 k-points) to 85 s (bands at 320 k-points) on 16 vCPUs (AMD EPYC), summing to 5.3 min.", "r²SCAN single point with band energies (32 atoms, 18 k-points, bands at 1 k-point): 25 s on 4 vCPUs (AMD EPYC).", "BoltzTraP2, band interpolation and Boltzmann transport (32 atoms, 34 bands, 377 irreducible k-points): 10 s on 4 vCPUs (AMD EPYC).", "Together these used 87 vCPU-minutes."]}}